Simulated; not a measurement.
{"material": "amorphous Si₇₀Mg₃₀ oxynitride with 24% N", "family": "silicate, aluminate and oxynitride glasses", "design": {"Al": 0, "Mg": 30, "Sr": 0, "La": 0, "Y": 0, "Sc": 0, "Ta": 0, "Ti": 0, "nitrogen": 24}, "nominal_atomic_percent": {"Si": 27.8, "Mg": 11.91, "O": 45.82, "N": 14.47}, "method": "One small cell of this glass, which a learned potential quenched from the melt. r²SCAN in the DFT code relaxed the atoms without spin, in a cell whose volume the potential had set, and HSE06 was run on the result. A gap lies between a cell's highest filled and lowest empty levels at Γ, so tail and defect states count. The formation energy is from the elements' crystals and O₂ and N₂ molecules, with no correction. The quench is many orders of magnitude faster than any real melt's, and the glass has no hydrogen or pores, so a deposited film may be denser or lighter. This composition may crystallise, unmix or lose nitrogen when it is really melted.", "check_against_measurements": "None of these values has been checked against measurements.", "atoms_in_the_cell": {"Mg": 9, "N": 12, "O": 37, "Si": 23}, "shows_crystalline_order": false, "formation_energy_ev_per_atom": -2.404, "r2scan_gap_ev": 3.267, "hse06_gap_ev": 4.211, "relaxation": {"converged": true, "steps": 4, "energy_change_ev": -0.113, "largest_force_left_ev_per_angstrom": 0.061}, "structure_from_the_learned_potential": {"cubic_cell_side_angstrom": 10.086, "positions_angstrom": {"Mg": [[1.192, 3.218, 3.752], [9.563, 5.335, 5.699], [9.177, 9.331, 0.112], [6.995, 0.418, 1.545], [2.261, 8.557, 9.518], [7.234, 4.865, 3.296], [6.364, 4.266, 0.658], [9.856, 0.796, 2.569], [6.752, 7.402, 8.68]], "N": [[2.919, 3.276, 2.714], [4.771, 1.706, 6.858], [9.695, 4.121, 9.64], [4.375, 8.945, 6.452], [6.871, 3.662, 7.447], [0.682, 6.73, 9.034], [3.445, 5.917, 3.322], [8.774, 1.143, 7.648], [0.538, 2.697, 1.789], [8.548, 8.491, 8.258], [5.708, 6.466, 7.108], [2.824, 6.507, 6.002]], "O": [[4.495, 3.719, 4.77], [0.585, 1.356, 4.253], [7.362, 6.681, 2.694], [8.297, 5.968, 7.594], [2.028, 4.621, 0.422], [4.009, 0.207, 8.989], [6.37, 9.893, 8.008], [0.169, 9.02, 1.823], [4.095, 3.971, 7.333], [5.276, 2.695, 9.472], [7.971, 0.501, 3.248], [1.16, 0.257, 6.625], [1.065, 2.246, 8.306], [3.135, 7.235, 8.229], [2.992, 0.295, 4.67], [1.466, 4.752, 7.596], [2.294, 2.53, 5.717], [6.743, 6.153, 0.096], [2.529, 7.86, 1.538], [9.452, 3.574, 6.819], [0.345, 6.952, 6.624], [5.061, 7.451, 1.472], [7.614, 5.148, 5.265], [7.609, 2.039, 5.375], [7.781, 9.538, 5.765], [7.985, 3.709, 1.644], [8.681, 1.336, 0.667], [0.753, 9.824, 9.142], [4.177, 8.383, 3.706], [5.502, 4.368, 2.423], [2.878, 2.059, 0.321], [1.025, 4.994, 4.57], [7.331, 8.65, 0.777], [1.274, 7.439, 3.778], [5.663, 0.33, 4.495], [5.201, 0.88, 1.232], [0.302, 6.324, 1.525]], "Si": [[9.212, 2.941, 0.886], [0.632, 5.459, 0.16], [6.938, 5.349, 6.751], [4.342, 9.521, 4.811], [4.828, 0.124, 7.531], [2.15, 6.184, 4.457], [9.45, 7.126, 7.958], [1.719, 1.014, 5.311], [2.113, 3.165, 1.274], [0.968, 7.674, 2.197], [7.896, 9.764, 7.378], [0.393, 3.687, 8.158], [4.323, 1.428, 0.062], [3.827, 2.968, 6.037], [4.106, 4.287, 3.237], [5.337, 3.036, 7.859], [0.412, 0.804, 7.981], [7.268, 0.575, 4.676], [6.708, 7.228, 1.362], [4.186, 7.202, 6.829], [1.795, 6.375, 7.461], [3.852, 7.368, 2.507], [8.126, 2.566, 6.833]]}}, "structure_relaxed_by_dft": {"cubic_cell_side_angstrom": 10.086, "positions_angstrom": {"Mg": [[1.222, 3.209, 3.739], [9.561, 5.351, 5.693], [9.15, 9.366, 0.117], [6.967, 0.42, 1.552], [2.229, 8.526, 9.546], [7.234, 4.907, 3.288], [6.383, 4.291, 0.669], [9.865, 0.786, 2.599], [6.75, 7.413, 8.703]], "N": [[2.944, 3.255, 2.698], [4.801, 1.709, 6.855], [9.683, 4.126, 9.651], [4.382, 8.929, 6.438], [6.879, 3.663, 7.444], [0.693, 6.726, 9.033], [3.43, 5.908, 3.302], [8.776, 1.124, 7.656], [0.525, 2.686, 1.782], [8.541, 8.477, 8.275], [5.705, 6.482, 7.104], [2.817, 6.48, 5.99]], "O": [[4.506, 3.754, 4.766], [0.587, 1.375, 4.293], [7.374, 6.71, 2.702], [8.298, 5.97, 7.602], [2.02, 4.621, 0.44], [4.008, 0.2, 8.964], [6.369, 9.878, 8.017], [0.154, 9.013, 1.807], [4.135, 3.98, 7.321], [5.279, 2.686, 9.467], [7.968, 0.506, 3.25], [1.196, 0.273, 6.65], [1.045, 2.249, 8.339], [3.11, 7.235, 8.215], [2.998, 0.31, 4.663], [1.456, 4.75, 7.584], [2.328, 2.542, 5.724], [6.78, 6.167, 0.109], [2.515, 7.86, 1.52], [9.458, 3.554, 6.806], [0.347, 6.973, 6.632], [5.067, 7.433, 1.46], [7.617, 5.162, 5.271], [7.599, 2.018, 5.397], [7.77, 9.522, 5.771], [7.99, 3.714, 1.661], [8.645, 1.336, 0.667], [0.747, 9.822, 9.151], [4.183, 8.381, 3.69], [5.516, 4.4, 2.421], [2.863, 2.059, 0.293], [1.012, 4.998, 4.551], [7.316, 8.666, 0.776], [1.279, 7.452, 3.768], [5.668, 0.322, 4.482], [5.164, 0.852, 1.228], [0.293, 6.316, 1.534]], "Si": [[9.196, 2.928, 0.892], [0.63, 5.455, 0.17], [6.942, 5.357, 6.758], [4.342, 9.518, 4.794], [4.831, 0.12, 7.51], [2.147, 6.182, 4.435], [9.452, 7.119, 7.964], [1.736, 1.035, 5.331], [2.105, 3.152, 1.278], [0.954, 7.675, 2.192], [7.894, 9.74, 7.38], [0.377, 3.695, 8.171], [4.307, 1.414, 0.055], [3.86, 2.98, 6.023], [4.115, 4.283, 3.213], [5.351, 3.03, 7.865], [0.42, 0.803, 7.992], [7.273, 0.557, 4.68], [6.727, 7.24, 1.371], [4.174, 7.193, 6.818], [1.784, 6.375, 7.452], [3.85, 7.351, 2.483], [8.129, 2.554, 6.841]]}}, "run_times": ["a learned potential's quench at 7 K/ps in LAMMPS, 4 melts to a run, 4 runs (400 to 401 atoms): 3,990 to 4,203 s each on 4 vCPUs (AMD EPYC).", "a learned potential's quench of 6 small cells in LAMMPS (83 atoms): 349 s on 4 vCPUs (AMD EPYC).", "r²SCAN relaxation, 6 runs (81 to 83 atoms): 27 to 75 s each on 16 vCPUs (Intel Xeon).", "r²SCAN single point, 6 runs (81 to 83 atoms): 7 to 14 s each on 16 vCPUs (Intel Xeon).", "HSE06 single point, 6 runs (81 to 83 atoms): 15 to 47 s each on 16 vCPUs (Intel Xeon)."]}